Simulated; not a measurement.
{"series": "Pairs of Y on a site of Zr with a defect on a site of O in zircon-type ZrSiO4, at the charge -1", "what_changes": "the partner", "about": "These values are gathered from the members' own records, and the series may have further members that aren't given here. A pair of members is compared in the methods that have both. The methods disagree on it if two put it in opposite orders, each by more than any stated margin, and it's otherwise too close to tell if one is within that margin. Signs are counted likewise. A percentage is null where the mean size is within the margin. Agreement between methods doesn't show that they're right.", "quantities": [{"quantity": "the relaxation volume with the Fermi level tied to the valence band's edge, in Å³", "methods_and_checks": ["Plane-wave PAW DFT, from supercells' stresses, with each method on its own lattice. Against measurements, and as a share of their mean size, HSE06 missed the volumes of 12 dopants in Si, Ge, GaAs and diamond by 20% on average, the pressure shifts of 16 levels in Si, Ge, GaAs and InP by 19%, and the traceless dipoles of 6 defects in Si and diamond by 26%, with every clear sign right. Most of those levels' shifts are largely the band's own. No other host was checked, and so no oxide or nitride."], "members": [{"member": "N on a site of O", "note": "In the search this pair lay above its separated parts at every Fermi level, so it isn't bound, and would last only while they can't move.", "HSE06": 11.2, "DD-r²SCAN": 11.0, "r²SCAN": 11.0}, {"member": "a vacancy of O", "HSE06": 4.4, "DD-r²SCAN": 4.3, "r²SCAN": 4.2}], "agreement": {"margin": 0.7, "all methods": {"on_each_member's_sign": {"agree": 2, "disagree": 0}, "on_each_pair's_order": {"agree": 1, "disagree": 0}}, "DD-r²SCAN against HSE06": {"on_each_member's_sign": {"agree": 2, "disagree": 0}, "on_each_pair's_order": {"agree": 1, "disagree": 0}, "mean_difference": -0.15, "mean_absolute_difference_as_percent_of_the_mean_size": 1.9, "mean_absolute_difference_in_changes_between_members_as_percent_of_their_mean_size": 1.5}, "r²SCAN against HSE06": {"on_each_member's_sign": {"agree": 2, "disagree": 0}, "on_each_pair's_order": {"agree": 1, "disagree": 0}, "mean_difference": -0.2, "mean_absolute_difference_as_percent_of_the_mean_size": 2.6, "mean_absolute_difference_in_changes_between_members_as_percent_of_their_mean_size": 0.0}}}]}